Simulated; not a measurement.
{"formula": "BeCr2S4", "space_group": "Fd-3m", "property": "effective masses", "method": {"name": "r²SCAN without spin–orbit coupling or phonons, as the bare bands' conductivity masses, averaged over each edge's carriers at 300 K", "program": "The DFT code and BoltzTraP2 26.3.1", "known_error": "We have no test on magnets or on bands as narrow as its holes', whose masses depend strongly on the functional, and whose real carriers often hop as small polarons."}, "notes": ["The distance to the next band is the least at one k-point, among the states within 0.1 eV of the edge.", "The masses are averaged over magnetic domains.", "The moments are held in their order, which a real crystal may have lost at 300 K. Another order, even of nearly the same energy, can halve or double a heavy mass.", "The remaining notes are on the crystal's structure and ground state.", "r²SCAN can choose the wrong magnetic order, or give one to a crystal that really has none."], "caution": "Some of these results are doubtful; see the notes after them.", "structure": {"origin_choice": 2, "cell": {"a": 9.683}, "sites": [["Be", "8a", 0.125, 0.125, 0.125], ["Cr", "16d", 0.5, 0.5, 0.5], ["S", "32e", 0.2526, 0.2526, 0.2526]], "relaxed_in": "r²SCAN", "starting_structure": "a guess, made by putting other elements into another crystal's structure, and relaxing or resizing it with learned potentials"}, "values": {"electron_mass_mₑ": 0.91, "electron_density_of_states_mass_mₑ": 0.98, "effective_density_of_conduction_states_at_300_K_per_cm3": 2.4e+19, "distance_to_the_next_conduction_band_of_its_spin_eV": 0.05, "hole_mass_mₑ": 4.1, "hole_density_of_states_mass_mₑ": 9.4, "effective_density_of_valence_states_at_300_K_per_cm3": 7.3e+20, "distance_to_the_next_valence_band_of_its_spin_eV": 0.0}, "ground_state": {"method": "r²SCAN", "program": "dft", "energy_above_hull_meV_per_atom": 0, "magnetic_order": "antiferromagnetic"}, "notes_on_the_results": {"notes": ["Three bands of one spin meet at the valence top, to within 5 meV.", "HSE06 puts a band edge in another valley, so the masses may differ from these.", "The magnetic cell is twice as large as the crystal's primitive cell. That folds the bands, so the next band can be the same one, brought from another wavevector.", "The remaining notes are on the crystal's structure and ground state.", "In its magnetic order, a distortion shifts atoms by up to 0.01 Å, which is averaged out in the structure that is given.", "Without a U, the gap in r²SCAN of a compound with moments on an open d shell can be several times too narrow."]}, "run_times": {"this_property": ["r²SCAN single point with band energies, 7 runs (28 atoms, 108 k-points, spin-polarised): from 17 s (bands at 1 k-point) to 4.7 min (bands at 320 k-points) on 16 vCPUs (Intel Xeon), summing to 14 min.", "BoltzTraP2, band interpolation and Boltzmann transport (28 atoms, 20 bands, 375 irreducible k-points): 16 s on 4 vCPUs (AMD EPYC).", "Together these used 3.7 vCPU-hours."]}}